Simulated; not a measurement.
{"series": "Adsorption of SiMe4 on α-Al₂O₃(0001)", "what_changes": "how the surface is ended", "about": "These values are gathered from the members' own records, and the series may have further members that aren't given here. A pair of members is compared in the methods that have both. The methods disagree on it if two put it in opposite orders, each by more than any stated margin, and it's otherwise too close to tell if one is within that margin. Signs are counted likewise. A percentage is null where the mean size is within the margin. Agreement between methods doesn't show that they're right.", "quantities": [{"quantity": "adsorption energy, in eV", "methods_and_checks": ["Plane-wave PAW DFT, with one adsorbate in a periodic slab's cell. A learned potential proposed the poses, r²SCAN+rVV10 relaxed the best, and the other functionals took its lowest structure, which they relaxed again on metals and left as it was elsewhere, so another form may be lower in them. Each value is for the lowest structure found in which the adsorbate stays whole, counted from the clean slab and the free adsorbate, and is negative for binding. A member that reacted in every start, or in effect in its lowest structure, is missing. Reactions weren't searched for and no barrier was calculated, so a member with no remark on a lower product may be only metastable too. Members can also differ in their cell, as each one's coverage shows, and unlike surfaces in their slab's thickness and in how fully they're ended."], "members": [{"member": "bare α-Al₂O₃(0001)", "note": "0.7 per nm²; C partly bonded to the surface's Al at 2.38 Å; its class is unchecked against measurements", "r²SCAN+rVV10": -0.8, "rev-vdW-DF2": -0.66, "RPBE-D3": -0.72, "HSE06-D3": -0.93, "ωB97M-V": -0.8}, {"member": "fluorinated α-Al₂O₃(0001), with 15.3 bridging F per nm²", "note": "0.7 per nm²; no bond to the surface; its class is unchecked against measurements", "r²SCAN+rVV10": -0.28, "rev-vdW-DF2": -0.25, "RPBE-D3": -0.33, "HSE06-D3": -0.39, "ωB97M-V": -0.31}, {"member": "hydroxylated α-Al₂O₃(0001), with 15.3 bridging OH per nm²", "note": "0.7 per nm²; no bond to the surface; its class is unchecked against measurements", "r²SCAN+rVV10": -0.44, "rev-vdW-DF2": -0.39, "RPBE-D3": -0.5, "HSE06-D3": -0.55, "ωB97M-V": -0.47}], "agreement": {"margin": 0.05, "all methods": {"on_each_member's_sign": {"agree": 3, "disagree": 0}, "on_each_pair's_order": {"agree": 3, "disagree": 0}}, "rev-vdW-DF2 against r²SCAN+rVV10": {"on_each_member's_sign": {"agree": 3, "disagree": 0}, "on_each_pair's_order": {"agree": 3, "disagree": 0}, "mean_difference": 0.0733, "mean_absolute_difference_as_percent_of_the_mean_size": 14.5, "mean_absolute_difference_in_changes_between_members_as_percent_of_their_mean_size": 21.2}, "RPBE-D3 against r²SCAN+rVV10": {"on_each_member's_sign": {"agree": 3, "disagree": 0}, "on_each_pair's_order": {"agree": 3, "disagree": 0}, "mean_difference": -0.01, "mean_absolute_difference_as_percent_of_the_mean_size": 12.5, "mean_absolute_difference_in_changes_between_members_as_percent_of_their_mean_size": 26.9}, "HSE06-D3 against r²SCAN+rVV10": {"on_each_member's_sign": {"agree": 3, "disagree": 0}, "on_each_pair's_order": {"agree": 3, "disagree": 0}, "mean_difference": -0.117, "mean_absolute_difference_as_percent_of_the_mean_size": 23.0, "mean_absolute_difference_in_changes_between_members_as_percent_of_their_mean_size": 3.8}, "ωB97M-V against r²SCAN+rVV10": {"on_each_member's_sign": {"agree": 3, "disagree": 0}, "on_each_pair's_order": {"agree": 3, "disagree": 0}, "mean_difference": -0.02, "mean_absolute_difference_as_percent_of_the_mean_size": 3.9, "mean_absolute_difference_in_changes_between_members_as_percent_of_their_mean_size": 5.8}}}]}